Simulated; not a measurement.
{"formula": "ZrNbIr6", "space_group": "P4/mmm", "property": "Bader charges", "method": {"name": "r²SCAN, with Bader's analysis of the density", "program": "our DFT code", "known_error": "In our tests on over 100 crystals, our DFT code's and VASP's mean charges of an element differed by 0.01 e in the median, and by about 0.3 e at most, in perchlorates, where our DFT code's match a calculation with all the electrons."}, "notes": ["A Bader charge is not an oxidation state: in a salt it's usually smaller, and in an alloy it also counts how the atoms share the space.", "Our own script averages the atoms' charges, and gives any maximum of the density on a bond between two like atoms of a non-metal or metalloid to those atoms.", "Electrons between the atoms, as in an electride, count as an atom's unless the density has a maximum there.", "The values leave out spin–orbit coupling."], "structure": {"cell": {"a": 5.558, "c": 3.92}, "sites": [["Zr", "1a", 0, 0, 0], ["Nb", "1c", 0.5, 0.5, 0], ["Ir", "2f", 0, 0.5, 0], ["Ir", "4k", 0.2552, 0.2552, 0.5]], "relaxed_in": "r²SCAN", "starting_structure": "a guess, made by putting other elements into another crystal's structure, and relaxing or resizing it with learned potentials"}, "values": {"mean_charges_e": {"Zr": 1.86, "Nb": 1.68, "Ir": -0.59}, "mean_basin_volumes_Å3": {"Zr": 10.9, "Nb": 11.0, "Ir": 16.5}}, "ground_state": {"method": "r²SCAN", "program": "our DFT code", "energy_above_hull_meV_per_atom": 0, "magnetic_order": "none"}, "run_times": {"this_property": ["Our DFT code, r²SCAN single point with Bader charges (8 atoms, 784 k-points): 25 s on 4 vCPUs (AMD EPYC)."]}}